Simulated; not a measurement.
{"formula": "Ba2Pt3Si5", "space_group": "Ibam", "property": "orbital make-up of the electronic states", "method": {"name": "r²SCAN, with Löwdin's projections of the states", "program": "our DFT code", "known_error": "In our tests on 61 crystals, our DFT code and VASP agreed within 0.05 eV on a centre and 1 point on a share nine times in ten, but another choice of orbitals often changes a share by 10 to 60% of itself, and typically moves a centre by 0.1 eV, or by 0.3 for an early metal's d and 0.7 for a metal's p."}, "notes": ["Our DFT code projects the states on free atoms' orbitals, made orthogonal by Löwdin's method, and our own script averages over energy, so counts and shares are approximate.", "A shell's centre is the mean energy of the middle 80% of its filled states, over all its element's atoms, and its marks are the means around their 10% and 90% points. Its count includes its share of the bonds, so a formally empty shell has one too.", "Energies are from the Fermi level, and states are counted down to −12 eV, or −17 for Ba 5p and Si 3p. A shell may have gaps between its marks, so its centre is a mean and needn't be a level. Weight in a distant band can pull a mark far out, and the centre too.", "Densities of states are of both spins, and are converged to about 5%, except beside narrow peaks and in dips. Those at the Fermi level are averaged over about 0.1 eV, so beside a steep edge they take in its tail.", "The rest of the states lies in shells that aren't named, such as most elements' outer s, or in no orbital, as between the atoms. Most metals' empty p shells aren't projected on, so their neighbours' counts and shares take in part of that weight.", "The empty d shell of Ba is projected on for the shares, and not for the counts.", "The d shell of Ba is wide enough to take in part of the neighbours' states, so its weight at the Fermi level can be too high.", "These states are calculated without spin–orbit coupling, which would split Ba 5p and Pt 5d."], "values": {"filled_shells": {"Ba 5p": {"electrons_per_atom": 6.0, "centre_eV": -12.93, "lower_mark_eV": -13.3, "upper_mark_eV": -10.2}, "Pt 5d": {"electrons_per_atom": 9.0, "centre_eV": -3.93, "lower_mark_eV": -5.8, "upper_mark_eV": -1.9}, "Si 3p": {"electrons_per_atom": 3.0, "centre_eV": -3.64, "lower_mark_eV": -8.6, "upper_mark_eV": -0.6}}, "states_at_the_fermi_level_per_eV_per_atom": 0.3, "mean_states_per_eV_per_atom_in_ranges_from_the_fermi_level": {"−1.5 to 0 eV": 0.46, "−0.3 to 0 eV": 0.38, "0 to 0.3 eV": 0.32, "0 to 1.5 eV": 0.28}, "shares_at_the_fermi_level_percent": {"Si 3p": 46, "Ba 5d": 21, "Pt 5d": 19, "the rest": 14}, "states_at_the_fermi_level_per_eV_per_atom_of_its_element": {"Ba 5d": 0.32, "Pt 5d": 0.19, "Si 3p": 0.27}}, "structure": {"cell": {"a": 10.321, "b": 12.29, "c": 6.168}, "sites": [["Ba", "8j", 0.2411, 0.3726, 0], ["Pt", "4a", 0, 0, 0.25], ["Pt", "8j", 0.1106, 0.6302, 0], ["Si", "4b", 0.5, 0, 0.25], ["Si", "8g", 0, 0.2439, 0.25], ["Si", "8j", 0.1306, 0.1185, 0]], "relaxed_in": "r²SCAN", "starting_structure": "a guess, made by putting other elements into a known structure and scaling its cell"}, "ground_state": {"method": "r²SCAN", "program": "our DFT code", "energy_above_hull_meV_per_atom": 92, "magnetic_order": "none"}, "notes_on_the_results": {"notes": ["Within 1.5 eV of the Fermi level the density of states, per eV and atom and averaged over about 0.1 eV, is highest (0.57) at −1.00 eV. Within 1.5 eV of the Fermi level it is lowest (0.18) at +1.20 eV."]}, "run_times": {"this_property": ["Our DFT code, r²SCAN single point with density of states, 2 runs (20 atoms, 7×7×7 k-mesh, 13×13×13 k-mesh for the density of states): 67 s to 3.3 min each on 16 vCPUs.", "Of these, the runs added for the analysis of the shells (methods run: r²SCAN) used 53 vCPU-minutes.", "Of these, the runs added for the analysis of the Fermi level (methods run: r²SCAN) used 18 vCPU-minutes.", "A calculation may also rest on runs that weren't added for it."]}}